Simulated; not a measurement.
{"material": "Pnma NiSi(111) on C2/c Al₂Ge₂O₇(100)", "family": "metals on semiconductors and insulators", "design": {"substrate": "Al2Ge2O7", "film": "NiSi", "fit": 1}, "method": "One abrupt interface between two stoichiometric slabs in vacuum, at 0 K, with the film strained to the substrate. Indices are on the axes of each space group's standard setting. Each crystal was relaxed beforehand in r²SCAN+rVV10 in VASP. The learned potential PET-MAD ranked its faces and endings, and with D3 chose the arrangement, and but for magnetic metals and some other magnets set the film's thinning and inner displacements and each slab's far face, which DFT holds as they are. r²SCAN+rVV10 in our DFT code (PAW, 480 eV, dipole correction) relaxed up to 6 Å on each side of the interface, and the same atoms of each slab alone, for up to three pairs of endings. The values are those of the pair with the highest work of separation less the cost of its two cuts, which is the potential's less what the bare slabs gain in DFT. Band edges are those of the unstrained bulk crystals in HSE06, plus any spin–orbit shift from r²SCAN in VASP, lined up by the atoms' potentials in each slab's middle, and followed to the interface along any field there.", "check_against_measurements": {"summary": "The barriers were compared with published measurements on 249 pairs, whatever face was measured and with a pair's two barriers related by its measured gap, and were 0.45 eV off for electrons and 0.53 for holes (root mean square), with the largest misses on wide gaps. Their differences between two substrates under one metal beat predicting none, though for electrons only narrowly without the gaps of over 5 eV, but those between two metals on one substrate didn't: they were 0.44 eV off against 0.38, though 70% of those measured at 0.2 eV or more had the right sign. The works were compared with those of 62 pairs, mostly from liquid drops on ceramics or glass and then raised by 28% (the median by which the solid metals' calculated surface energies exceed their liquids' measured surface tensions), and were 0.76 J/m² too high on average, most of all on nitrides, SiC and diamond, and their differences were worse than predicting none (1.04 against 0.54 J/m²). The dipole is unchecked. Where two metals' barriers were calculated to differ by 0.65 eV or more, the measured difference was typically a third of that, so a ranking of metals is the calculation's, and may not hold in real contacts. The 25 electron barriers that were calculated at 0.6 eV or less, with 1.5 eV or more for holes, were 0.5 eV too low on average. About a fifth of the library was added after this comparison: most of its magnets, ordered alloys and semimetals, every crystal of over 24 atoms, and those with Pr, Nd or a noble gas. Eleven electron barriers with those metals, seven of them Cr's, were then 0.77 eV off, or 0.43 without Cr on BN, which was 2.2 eV too low. Three more were stopped unfinished.", "properties": {"electron barrier": {"bar": "missed, with an error in a change of substrate of 0.63 eV, against a bar of 0.40 and 1.31 for predicting no change", "least_change_taken_as_resolved": "0.65 eV"}, "hole barrier": {"bar": "missed, with an error in a change of substrate of 0.80 eV, against a bar of 0.40 and 1.71 for predicting no change", "least_change_taken_as_resolved": "0.8 eV"}}, "failed": {"a barrier's change between two metals on one substrate": "an error of 0.44 eV, against a bar of 0.40 and 0.38 for predicting no change", "work of separation": "an error in a change of 1.04 J/m², against a bar of 0.45 and 0.54 for predicting no change"}}, "known_limit": "Against measurements of liquid metals on crystals with a gap, this method's works of separation did worse than predicting no change. They are those of ideal, clean faces, and can be many times the measured ones, above all on diamond, SiC and nitrides.", "warnings": ["Nothing tests how far the two crystals would react in time, or whether this interface could be grown. Other faces, endings or oxygen contents can give very different values."], "caution": "Some of these results are doubtful; see the notes after them.", "substrate": {"formula": "Al2Ge2O7", "space_group": "C2/c", "lattice_lengths_A": [7.105, 7.725, 9.703], "face": "(100)", "cells_in_the_ending": 1, "outer_planes_before_relaxing": "O₄, Ge₂ at 0.3 Å, Al₂ at 0.8 Å, O₂ at 1.3 Å (the cut goes through a plane of Ge₄O₄, and leaves it partly filled, with Ge₂)", "on_the_relaxed_bare_face": "each element's outermost atom lies at a depth of 0.0 Å for O, 0.8 Å for Ge and 0.9 Å for Al", "hse06_gap_eV": 5.66, "r2scan_rvv10_gap_without_spin_orbit_coupling_eV": 4.42, "spin_orbit_coupling_included": true, "bare_ionisation_energy_eV": 9.52, "bare_electron_affinity_eV": 3.86}, "film": {"formula": "NiSi", "space_group": "Pnma", "lattice_lengths_A": [5.109, 3.329, 5.567], "face": "(111)", "cells_in_the_ending": 1, "outer_planes_before_relaxing": "Ni, NiSi at 0.8 Å, NiSi₂ at 1.2 Å, Si at 1.5 Å (the cut goes through a plane of Ni₂, and leaves it partly filled, with Ni)", "on_the_relaxed_bare_face": "each element's outermost atom lies at a depth of 0.0 Å for Ni and 0.3 Å for Si", "note": "The lattice lengths are the unstrained crystal's, and the bare levels the strained film's.", "bare_work_function_eV": 4.73}, "fit": "2 cells of NiSi(111) on 1 of Al₂Ge₂O₇(100), with [10-1] along [010], in 75.0 Å² and 212 atoms; the film is strained by +3.8% and −4.9% in the plane and +0.4% along its normal", "values": {"electron_barrier_eV": 2.52, "hole_barrier_eV": 3.14, "work_of_separation_J_per_m2": 1.35, "shortest_distance_across_A": 1.63, "interface_dipole_eV": -1.65}, "standard_errors": {}, "definitions": {"electron_barrier_eV": "The substrate's conduction edge less the Fermi level.", "hole_barrier_eV": "The Fermi level less the substrate's valence edge.", "work_of_separation_J_per_m2": "The energy to part the interface into two relaxed slabs, with the film still strained.", "shortest_distance_across_A": "The shortest distance between an atom of the substrate and one of the film.", "interface_dipole_eV": "How far joining raises the film's levels against the substrate's, from where a common vacuum level puts them."}, "search": ["the learned potential PET-MAD, with D3's dispersion, relaxed 48 placings of 3 pairs of endings, and has a work of separation of 1.43 J/m² for this one", "Al₂Ge₂O₇ ends, before relaxing and in one cell of its face, in O₄, Ge₂ at 0.3 Å, Al₂ at 0.8 Å, O₂ at 1.3 Å (the cut goes through a plane of Ge₄O₄, and leaves it partly filled, with Ge₂)", "NiSi ends, before relaxing and in one cell of its face, in Ni, NiSi at 0.8 Å, NiSi₂ at 1.2 Å, Si at 1.5 Å (the cut goes through a plane of Ni₂, and leaves it partly filled, with Ni)"], "other_endings": ["in the same DFT with NiSi ending in Ni₂, NiSi at 1.1 Å, NiSi₂ at 1.4 Å, Si at 1.8 Å, which ranks 0.06 J/m² behind: electron barrier 2.16 eV, hole barrier 3.50 eV, dipole −1.52 eV and work of separation 1.39 J/m², with a bare work function of 4.50 eV for NiSi and Si–O nearest across (its joined cell's furthest atom, of O, moved 1.61 Å; less sure, for a rearranged joined cell and the start of a reaction or of mixing)", "in the same DFT with NiSi ending in NiSi, NiSi₂ at 0.4 Å, Si at 0.8 Å, Ni₂ at 1.6 Å, which ranks 0.16 J/m² behind: electron barrier 2.52 eV, hole barrier 3.13 eV, dipole −1.60 eV and work of separation 1.28 J/m², with a bare work function of 4.78 eV for NiSi and Si–O nearest across (its joined cell's furthest atom, of Si, moved 0.64 Å)"], "bonding": "shortest distance across 1.63 Å (Si–O, the film's atom first); contacts within 1.17 times their covalent radii and 0.7 Å of both atoms' shortest: Si–O 4.0 per nm² at 1.63–1.73 Å, Ni–O 2.7 per nm² at 1.89–2.14 Å, Ni–Ge 2.7 per nm² at 2.35–2.53 Å, Si–Ge 1.3 per nm² at 2.42 Å", "structure": {"cell_A": [[7.725, 0.0, 0.0], [0.0, 9.703, 0.0], [0.0, 0.0, 46.08]], "symbols": "O O O O Ge Ge Al Al O O O O O O Al Al O O O O Ge Ge Ge Ge O O O O Al Al O O O O O O Al Al O O O O Ge Ge Ge Ge O O O O Al Al O O O O O O Al Al O O O O Ge Ge Ge Ge O O O O Al Al O O O O O O Al Al O O O O Ge Ge Ge Ge O O O O Al Al O O O O O O Al Al O O O O Ge Ge Ge Ge O O O O Al Al O O O O O O Al Al Ge Ge O O O O Ni Si Ni Si Si Ni Si Ni Ni Si Ni Si Si Ni Si Ni Ni Si Ni Si Si Ni Si Ni Ni Si Ni Si Si Ni Si Ni Ni Si Ni Si Si Ni Si Ni Ni Si Ni Si Si Ni Si Ni Ni Si Ni Si Si Ni Si Ni Ni Si Ni Si Si Ni Si Ni Ni Si Ni Si Si Ni Si Ni Ni Si Ni Si Si Ni Si Ni", "substrate_atoms": 132, "positions_from_the_learned_potential_A": [[2.18, 5.78, 6.6], [5.54, 0.93, 6.6], [3.32, 2.94, 6.52], [4.4, 7.79, 6.52], [2.69, 4.3, 7.33], [5.03, 9.15, 7.33], [3.43, 6.71, 7.41], [4.3, 1.86, 7.41], [3.52, 0.3, 8.01], [4.2, 5.15, 8.01], [1.55, 3.77, 8.56], [6.17, 8.63, 8.56], [4.47, 2.22, 9.19], [3.25, 7.07, 9.19], [4.44, 5.52, 9.76], [3.29, 0.67, 9.76], [5.97, 4.43, 9.98], [1.76, 9.28, 9.98], [7.19, 1.77, 9.94], [0.53, 6.63, 9.94], [5.76, 8.46, 10.25], [1.96, 3.61, 10.25], [5.79, 2.7, 10.28], [1.93, 7.55, 10.27], [4.44, 9.45, 10.69], [3.29, 4.6, 10.69], [5.6, 6.72, 10.52], [2.13, 1.86, 10.52], [7.13, 5.58, 10.76], [0.59, 0.73, 10.76], [7.12, 9.03, 11.23], [0.61, 4.17, 11.23], [5.17, 2.53, 11.89], [2.56, 7.38, 11.89], [0.63, 0.86, 12.57], [7.1, 5.71, 12.57], [0.59, 4.33, 13.05], [7.13, 9.18, 13.05], [2.11, 3.19, 13.29], [5.62, 8.04, 13.29], [3.34, 0.56, 13.3], [4.39, 5.41, 13.3], [1.94, 7.21, 13.52], [5.78, 2.36, 13.52], [1.92, 1.46, 13.62], [5.8, 6.31, 13.62], [0.53, 8.11, 13.84], [7.2, 3.26, 13.84], [1.76, 5.48, 13.85], [5.97, 0.63, 13.85], [3.27, 4.34, 14.09], [4.45, 9.19, 14.09], [3.23, 7.82, 14.56], [4.49, 2.96, 14.56], [1.28, 1.29, 15.23], [6.44, 6.14, 15.23], [4.49, 9.32, 15.9], [3.23, 4.47, 15.9], [4.45, 3.09, 16.38], [3.27, 7.94, 16.38], [5.97, 1.95, 16.62], [1.76, 6.8, 16.62], [7.2, 9.02, 16.63], [0.53, 4.17, 16.63], [5.8, 5.97, 16.85], [1.92, 1.12, 16.85], [5.78, 0.22, 16.95], [1.94, 5.07, 16.95], [4.39, 6.88, 17.17], [3.34, 2.02, 17.17], [5.62, 4.24, 17.18], [2.11, 9.09, 17.18], [7.13, 3.1, 17.42], [0.59, 7.95, 17.42], [7.1, 6.58, 17.89], [0.63, 1.73, 17.89], [5.15, 0.05, 18.56], [2.58, 4.9, 18.56], [0.63, 8.08, 19.23], [7.1, 3.23, 19.23], [0.59, 1.85, 19.71], [7.13, 6.7, 19.71], [2.11, 0.71, 19.95], [5.62, 5.56, 19.95], [3.34, 7.78, 19.96], [4.39, 2.93, 19.96], [1.94, 4.74, 20.18], [5.78, 9.59, 20.18], [1.92, 8.68, 20.28], [5.8, 3.83, 20.28], [0.53, 5.64, 20.5], [7.2, 0.78, 20.5], [1.76, 3.0, 20.51], [5.97, 7.86, 20.51], [3.27, 1.86, 20.75], [4.45, 6.72, 20.75], [3.22, 5.34, 21.26], [4.48, 0.47, 21.22], [1.32, 8.39, 21.89], [6.39, 3.75, 21.91], [4.48, 6.85, 22.63], [3.25, 2.04, 22.55], [4.43, 0.59, 23.02], [3.24, 5.48, 23.09], [5.92, 9.16, 23.38], [1.73, 4.36, 23.31], [7.07, 6.44, 23.81], [0.51, 1.63, 22.9], [5.79, 3.53, 23.52], [1.91, 8.32, 23.52], [5.68, 7.44, 23.82], [1.82, 2.61, 23.38], [4.39, 4.43, 23.93], [3.24, 9.36, 23.87], [5.57, 1.78, 23.76], [2.08, 6.62, 23.99], [7.13, 0.75, 23.93], [0.59, 5.38, 24.43], [7.21, 3.79, 24.53], [0.58, 9.01, 24.42], [4.84, 7.46, 25.37], [2.01, 2.41, 25.15], [0.82, 4.89, 26.17], [7.41, 1.25, 25.69], [0.39, 9.4, 26.12], [0.23, 3.06, 26.06], [2.92, 1.62, 26.51], [5.35, 8.27, 26.87], [1.52, 2.49, 27.46], [7.14, 8.14, 26.76], [1.98, 9.54, 26.85], [6.59, 3.26, 27.26], [2.32, 3.15, 39.56], [4.08, 4.54, 39.27], [0.05, 1.94, 38.96], [5.51, 1.55, 38.94], [4.39, 9.12, 39.05], [2.26, 8.62, 38.66], [2.23, 1.16, 38.61], [3.9, 2.71, 37.75], [2.49, 4.76, 37.51], [0.31, 1.41, 36.82], [3.97, 8.5, 36.66], [5.57, 3.46, 36.43], [4.76, 1.02, 36.43], [2.5, 0.81, 36.29], [2.29, 3.04, 36.08], [3.95, 4.59, 35.33], [6.46, 1.84, 35.08], [4.24, 8.27, 34.39], [4.05, 0.78, 34.16], [1.75, 0.62, 34.05], [4.89, 2.99, 33.92], [2.6, 2.83, 33.81], [6.27, 0.2, 33.57], [0.21, 1.79, 32.87], [2.72, 8.72, 32.63], [4.35, 0.57, 31.87], [4.14, 2.81, 31.64], [1.88, 2.63, 31.51], [1.14, 0.17, 31.57], [6.57, 9.64, 31.46], [6.33, 2.16, 31.11], [4.13, 8.6, 30.34], [2.76, 0.99, 30.1], [4.37, 2.53, 29.34], [4.23, 4.77, 29.28], [5.95, 9.47, 29.28], [1.11, 2.06, 29.02], [2.77, 6.85, 28.93], [2.41, 9.07, 28.46], [4.43, 0.67, 27.99], [6.18, 8.0, 39.56], [0.21, 9.39, 39.27], [3.91, 6.8, 38.96], [1.65, 6.4, 38.94], [0.53, 4.27, 39.05], [6.12, 3.77, 38.66], [6.09, 6.01, 38.61], [0.04, 7.56, 37.75], [6.35, 9.61, 37.51], [4.18, 6.26, 36.82], [0.11, 3.65, 36.66], [1.71, 8.32, 36.43], [0.89, 5.88, 36.43], [6.37, 5.66, 36.29], [6.15, 7.89, 36.08], [0.08, 9.44, 35.33], [2.6, 6.69, 35.08], [0.37, 3.42, 34.39], [0.18, 5.64, 34.16], [5.62, 5.48, 34.05], [1.03, 7.85, 33.92], [6.46, 7.68, 33.81], [2.41, 5.05, 33.57], [4.08, 6.62, 32.86], [6.56, 3.87, 32.6], [0.46, 5.44, 31.86], [0.29, 7.67, 31.59], [5.73, 7.45, 31.46], [4.98, 5.01, 31.46], [2.69, 4.83, 31.37], [2.47, 7.05, 31.12], [0.29, 3.75, 30.32], [6.65, 5.85, 30.02], [0.55, 7.41, 29.27], [0.4, 9.63, 29.48], [1.96, 4.77, 29.12], [5.0, 6.95, 28.87], [6.59, 1.92, 28.93], [6.33, 4.2, 28.56], [0.44, 5.7, 27.83]], "relaxed_positions_A": [[2.18, 5.78, 6.6], [5.54, 0.93, 6.6], [3.32, 2.94, 6.52], [4.4, 7.79, 6.52], [2.69, 4.3, 7.33], [5.03, 9.15, 7.33], [3.43, 6.71, 7.41], [4.3, 1.86, 7.41], [3.52, 0.3, 8.01], [4.2, 5.15, 8.01], [1.55, 3.77, 8.56], [6.17, 8.63, 8.56], [4.47, 2.22, 9.19], [3.25, 7.07, 9.19], [4.44, 5.52, 9.76], [3.29, 0.67, 9.76], [5.97, 4.43, 9.98], [1.76, 9.28, 9.98], [7.19, 1.77, 9.94], [0.53, 6.63, 9.94], [5.76, 8.46, 10.25], [1.96, 3.61, 10.25], [5.79, 2.7, 10.28], [1.93, 7.55, 10.27], [4.44, 9.45, 10.69], [3.29, 4.6, 10.69], [5.6, 6.72, 10.52], [2.13, 1.86, 10.52], [7.13, 5.58, 10.76], [0.59, 0.73, 10.76], [7.12, 9.03, 11.23], [0.61, 4.17, 11.23], [5.17, 2.53, 11.89], [2.56, 7.38, 11.89], [0.63, 0.86, 12.57], [7.1, 5.71, 12.57], [0.59, 4.33, 13.05], [7.13, 9.18, 13.05], [2.11, 3.19, 13.29], [5.62, 8.04, 13.29], [3.34, 0.56, 13.3], [4.39, 5.41, 13.3], [1.94, 7.21, 13.52], [5.78, 2.36, 13.52], [1.92, 1.46, 13.62], [5.8, 6.31, 13.62], [0.53, 8.11, 13.84], [7.2, 3.26, 13.84], [1.76, 5.48, 13.85], [5.97, 0.63, 13.85], [3.27, 4.34, 14.09], [4.45, 9.19, 14.09], [3.23, 7.82, 14.56], [4.49, 2.96, 14.56], [1.28, 1.29, 15.23], [6.44, 6.14, 15.23], [4.49, 9.32, 15.9], [3.23, 4.47, 15.9], [4.45, 3.09, 16.38], [3.27, 7.94, 16.38], [5.97, 1.95, 16.62], [1.76, 6.8, 16.62], [7.2, 9.02, 16.63], [0.53, 4.17, 16.63], [5.8, 5.97, 16.85], [1.92, 1.12, 16.85], [5.78, 0.22, 16.95], [1.94, 5.07, 16.95], [4.39, 6.88, 17.17], [3.34, 2.02, 17.17], [5.62, 4.24, 17.18], [2.11, 9.09, 17.18], [7.13, 3.1, 17.42], [0.59, 7.95, 17.42], [7.1, 6.58, 17.89], [0.63, 1.73, 17.89], [5.15, 0.05, 18.56], [2.58, 4.9, 18.56], [0.63, 8.08, 19.23], [7.1, 3.23, 19.23], [0.59, 1.85, 19.71], [7.13, 6.7, 19.71], [2.11, 0.71, 19.95], [5.62, 5.56, 19.95], [3.34, 7.78, 19.96], [4.39, 2.93, 19.96], [1.94, 4.74, 20.18], [5.78, 9.59, 20.18], [1.92, 8.68, 20.28], [5.8, 3.83, 20.28], [0.53, 5.64, 20.5], [7.2, 0.78, 20.5], [1.76, 3.0, 20.51], [5.97, 7.86, 20.51], [3.27, 1.86, 20.75], [4.45, 6.72, 20.75], [3.22, 5.34, 21.25], [4.48, 0.46, 21.21], [1.31, 8.38, 21.88], [6.4, 3.76, 21.9], [4.49, 6.84, 22.62], [3.25, 2.03, 22.54], [4.43, 0.58, 23.01], [3.24, 5.48, 23.09], [5.91, 9.15, 23.37], [1.73, 4.36, 23.3], [7.07, 6.44, 23.8], [0.51, 1.64, 22.88], [5.79, 3.53, 23.51], [1.9, 8.31, 23.51], [5.67, 7.43, 23.84], [1.82, 2.6, 23.38], [4.38, 4.42, 23.92], [3.24, 9.34, 23.85], [5.58, 1.78, 23.71], [2.07, 6.61, 23.99], [7.14, 0.74, 23.9], [0.58, 5.36, 24.44], [7.2, 3.79, 24.52], [0.58, 9.02, 24.4], [4.78, 7.41, 25.36], [2.0, 2.4, 25.14], [0.81, 4.86, 26.17], [7.39, 1.25, 25.65], [0.34, 9.4, 26.11], [0.21, 3.03, 26.06], [2.93, 1.6, 26.51], [5.27, 8.26, 26.86], [1.48, 2.43, 27.44], [7.05, 8.14, 26.65], [1.95, 9.52, 26.82], [6.57, 3.2, 27.25], [2.31, 3.25, 39.57], [4.06, 4.64, 39.29], [0.03, 2.05, 38.97], [5.5, 1.66, 38.95], [4.38, 9.23, 39.06], [2.25, 8.73, 38.67], [2.21, 1.27, 38.62], [3.89, 2.82, 37.76], [2.47, 4.86, 37.52], [0.3, 1.51, 36.83], [3.96, 8.61, 36.67], [5.56, 3.57, 36.45], [4.74, 1.13, 36.44], [2.49, 0.92, 36.31], [2.27, 3.15, 36.09], [3.93, 4.69, 35.34], [6.44, 1.94, 35.09], [4.22, 8.37, 34.41], [4.03, 0.89, 34.17], [1.74, 0.73, 34.06], [4.88, 3.1, 33.93], [2.58, 2.94, 33.82], [6.26, 0.31, 33.58], [0.2, 1.9, 32.86], [2.72, 8.82, 32.64], [4.35, 0.66, 31.87], [4.16, 2.9, 31.67], [1.91, 2.71, 31.49], [1.13, 0.26, 31.59], [6.57, 9.74, 31.46], [6.32, 2.26, 31.1], [4.14, 8.64, 30.38], [2.75, 1.0, 30.12], [4.36, 2.53, 29.32], [4.3, 4.79, 29.31], [6.02, 9.39, 29.21], [1.09, 2.05, 29.02], [2.79, 6.87, 28.97], [2.46, 9.07, 28.41], [4.41, 0.62, 28.05], [6.17, 8.1, 39.57], [0.2, 9.5, 39.29], [3.9, 6.9, 38.97], [1.63, 6.51, 38.95], [0.52, 4.38, 39.06], [6.11, 3.87, 38.67], [6.08, 6.12, 38.62], [0.03, 7.67, 37.76], [6.34, 9.72, 37.52], [4.16, 6.36, 36.83], [0.1, 3.76, 36.67], [1.7, 8.42, 36.45], [0.88, 5.98, 36.44], [6.35, 5.77, 36.31], [6.14, 8.0, 36.09], [0.07, 9.54, 35.34], [2.58, 6.8, 35.09], [0.36, 3.52, 34.41], [0.17, 5.74, 34.17], [5.6, 5.58, 34.06], [1.01, 7.95, 33.93], [6.44, 7.79, 33.82], [2.39, 5.16, 33.58], [4.08, 6.73, 32.86], [6.56, 3.97, 32.61], [0.47, 5.51, 31.84], [0.31, 7.76, 31.61], [5.76, 7.52, 31.47], [4.97, 5.1, 31.47], [2.69, 4.92, 31.39], [2.48, 7.14, 31.13], [0.31, 3.78, 30.3], [6.65, 5.86, 30.06], [0.54, 7.4, 29.25], [0.46, 9.61, 29.51], [2.07, 4.74, 29.11], [5.03, 6.98, 28.9], [6.57, 1.89, 28.95], [6.37, 4.22, 28.5], [0.49, 5.64, 27.86]], "largest_force_eV_per_A": 0.053}, "notes_on_the_results": {"warnings": ["Al₂Ge₂O₇'s bare levels, and so the dipole, are those of its partly filled plane, and may be far from a real surface's. So may the line-up, where the crystals hardly bond.", "The joined cell has rearranged, moving an atom of O in Al₂Ge₂O₇ by 2.3 Å, and another search could end elsewhere.", "The crystals have begun to react or mix, and the values include that. These atoms have lost at least half of their shortest bonds to their own crystal, and are bonded to the other: 1 O of Al₂Ge₂O₇ (from Ge to Si)."]}, "run_times": ["structure search with the learned potential PET-MAD and D3 (212 atoms): 928 s on 16 vCPUs (AMD EPYC).", "r²SCAN+rVV10 potentials and edges of a bulk crystal in our DFT code (22 atoms): 6 s on 16 vCPUs (AMD EPYC).", "HSE06 band edges of a bulk crystal in our DFT code (22 atoms): 12 s on 60 vCPUs (AMD EPYC).", "r²SCAN+rVV10 relaxation of a slab in our DFT code, 7 runs (80 to 212 atoms): 77 to 1,015 s each on 16 vCPUs (AMD EPYC, Intel Xeon).", "r²SCAN+rVV10 single point of a slab in our DFT code, 7 runs (80 to 212 atoms): 66 to 805 s each on 16 vCPUs (AMD EPYC, Intel Xeon)."]}